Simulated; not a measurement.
{"formula": "Pd4GeAs", "space_group": "Pnma", "property": "Bader charges", "method": {"name": "r²SCAN, with Bader's analysis of the density", "program": "our DFT code", "known_error": "In our tests on over 100 crystals, our DFT code's and VASP's mean charges of an element differed by 0.01 e in the median, and by about 0.3 e at most, in perchlorates, where our DFT code's match a calculation with all the electrons."}, "notes": ["Sites are numbered by element in the order of the structure's list, and are given only where an element's atoms differ by 0.05 e or more.", "A Bader charge is not an oxidation state: in a salt it's usually smaller, and in an alloy it also counts how the atoms share the space.", "Our own script averages the atoms' charges, and gives any maximum of the density on a bond between two like atoms of a non-metal or metalloid to those atoms.", "Electrons between the atoms, as in an electride, count as an atom's unless the density has a maximum there."], "caution": "The crystal's structure or ground state is in some doubt; see the notes after the results.", "values": {"mean_charges_e": {"Pd": -0.13, "Ge": 0.46, "As": 0.07}, "charges_of_unlike_sites_e": {"Pd1": -0.21, "Pd2": -0.03, "Pd3": -0.16, "Pd4": -0.13}, "mean_basin_volumes_Å3": {"Pd": 16.0, "Ge": 12.4, "As": 15.7}}, "structure": {"cell": {"a": 6.619, "b": 3.554, "c": 15.66}, "sites": [["Pd", "4c", 0.0133, 0.25, 0.0708], ["Pd", "4c", 0.0698, 0.25, 0.788], ["Pd", "4c", 0.1037, 0.25, 0.3415], ["Pd", "4c", 0.1371, 0.25, 0.5495], ["Ge", "4c", 0.2552, 0.25, 0.9409], ["As", "4c", 0.2415, 0.25, 0.1924]], "relaxed_in": "r²SCAN", "starting_structure": "a guess, made by putting other elements into another crystal's structure, and relaxing or resizing it with learned potentials"}, "ground_state": {"method": "r²SCAN", "program": "our DFT code", "energy_above_hull_meV_per_atom": 0, "magnetic_order": "none"}, "notes_on_the_results": {"notes": ["The remaining notes are on the crystal's structure and ground state.", "Learned potentials relaxed some other structures of this formula and put them higher, and DFT didn't calculate them, so one may still be lower."]}, "run_times": {"this_property": ["Our DFT code, r²SCAN single point with Bader charges (24 atoms, 288 k-points): 74 s on 16 vCPUs (Intel Xeon)."]}}